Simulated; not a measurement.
{"material": "Fm-3m CaSe(100) on Fm-3m PbSe(100)", "family": "junctions of semiconductors and insulators", "design": {"substrate": "PbSe", "film": "CaSe", "fit": 1}, "method": "One abrupt interface between two stoichiometric slabs in vacuum, at 0 K, with the film strained to the substrate. Indices are on the axes of each space group's standard setting. Each crystal was relaxed beforehand in r²SCAN+rVV10 in VASP. The learned potential PET-MAD ranked its faces and endings, and with D3 chose the arrangement, and but for magnetic metals and some other magnets set the film's thinning and inner displacements and each slab's far face, which DFT holds as they are. r²SCAN+rVV10 in our DFT code (PAW, 480 eV, dipole correction) relaxed up to 6 Å on each side of the interface, and the same atoms of each slab alone, for up to three pairs of endings. The values are those of the pair with the highest work of separation less the cost of its two cuts, which is the potential's less what the bare slabs gain in DFT. Band edges are those of the unstrained bulk crystals in HSE06, plus any spin–orbit shift, lined up by the atoms' potentials in each slab's middle, and followed to the interface along any field there. The spin–orbit shifts of PbSe are HSE06's own, on that build. They're how far the whole zone's edges move, against the mean potential, when the coupling is turned on. The spin–orbit shifts of CaSe are from r²SCAN in VASP.", "check_against_measurements": {"summary": "The valence offsets were compared with published measurements on 103 pairs, whatever face was measured, and the conduction offsets on 40, many of them derived from measured gaps. They were 0.91 and 0.93 eV off (root mean square). Half of the valence offsets were within 0.38 eV, but 19 missed by over 1 eV, and the worst by 3.9 eV. Sorted afterwards, those with a face that is said to be made neutral by a partly filled plane, or with a warning of a field, did no better than predicting no change, and those with a gap of over 6 eV were about 1.2 eV off. The work and the dipole are unchecked. About a fifth of the library was added after this comparison: most of its magnets, ordered alloys and semimetals, every crystal of over 24 atoms, and those with Pr, Nd or a noble gas.", "properties": {"valence offset": {"bar": "missed, with a mean error in a change of 0.92 eV, against a bar of 0.35 and 1.76 for predicting no change", "least_change_taken_as_resolved": "0.95 eV"}, "conduction offset": {"bar": "missed, with a mean error in a change of 0.70 eV, against a bar of 0.35 and 1.42 for predicting no change", "least_change_taken_as_resolved": "0.95 eV"}}}, "known_limit": "Our DFT code often warns that a k-mesh, which is shifted off Γ, lacks the crystal's symmetry. For 107 bulk crystals with that warning, the HSE06 gaps were within 0.1 eV of VASP's. Its effect on the slabs is untested.", "warnings": ["Nothing tests how far the two crystals would react in time, or whether this interface could be grown. Other faces, endings or oxygen contents can give very different values."], "caution": "Some of these results are doubtful; see the notes after them.", "substrate": {"formula": "PbSe", "space_group": "Fm-3m", "lattice_lengths_A": [6.145, 6.145, 6.145], "face": "(100)", "cells_in_the_ending": 1, "outer_planes_before_relaxing": "PbSe, PbSe at 3.1 Å", "on_the_relaxed_bare_face": "each element's outermost atom lies at a depth of 0.0 Å for Se and 0.0 Å for Pb", "hse06_gap_eV": 0.15, "r2scan_rvv10_gap_without_spin_orbit_coupling_eV": 0.57, "spin_orbit_coupling_included": true, "bare_ionisation_energy_eV": 4.46, "bare_electron_affinity_eV": 4.3}, "film": {"formula": "CaSe", "space_group": "Fm-3m", "lattice_lengths_A": [5.92, 5.92, 5.92], "face": "(100)", "cells_in_the_ending": 1, "outer_planes_before_relaxing": "CaSe, CaSe at 3.0 Å", "on_the_relaxed_bare_face": "each element's outermost atom lies at a depth of 0.0 Å for Se and 0.1 Å for Ca", "note": "The lattice lengths are the unstrained crystal's, and the bare levels the strained film's.", "hse06_gap_eV": 2.85, "r2scan_rvv10_gap_without_spin_orbit_coupling_eV": 2.46, "spin_orbit_coupling_included": true, "bare_ionisation_energy_eV": 5.11, "bare_electron_affinity_eV": 2.27}, "fit": "1 cell of CaSe(100) on 1 of PbSe(100), with [01-1] along [011], in 18.9 Å² and 30 atoms; the film is strained by +3.8% and +3.8% in the plane and −1.2% along its normal", "values": {"valence_offset_eV": -1.13, "conduction_offset_eV": 1.56, "work_of_separation_J_per_m2": 0.93, "shortest_distance_across_A": 2.95, "interface_dipole_eV": -0.48, "alignment": "straddling (type I), with the lower conduction edge in PbSe and the higher valence edge in PbSe"}, "standard_errors": {}, "definitions": {"valence_offset_eV": "The film's valence edge less the substrate's.", "conduction_offset_eV": "The film's conduction edge less the substrate's.", "work_of_separation_J_per_m2": "The energy to part the interface into two relaxed slabs, with the film still strained.", "shortest_distance_across_A": "The shortest distance between an atom of the substrate and one of the film.", "interface_dipole_eV": "How far joining raises the film's levels against the substrate's, from where a common vacuum level puts them."}, "search": ["the learned potential PET-MAD, with D3's dispersion, relaxed 32 placings, and has a work of separation of 0.93 J/m² for this one", "PbSe ends, before relaxing and in one cell of its face, in PbSe, PbSe at 3.1 Å", "CaSe ends, before relaxing and in one cell of its face, in CaSe, CaSe at 3.0 Å"], "other_endings": [], "bonding": "shortest distance across 2.95 Å (Ca–Se, the film's atom first); contacts within 1.17 times their covalent radii and 0.7 Å of both atoms' shortest: Ca–Se 5.3 per nm² at 2.95 Å, Se–Pb 5.3 per nm² at 3.04 Å", "structure": {"cell_A": [[4.345, 0.0, 0.0], [0.0, 4.345, 0.0], [0.0, 0.0, 56.0]], "symbols": "Pb Se Pb Se Pb Se Pb Se Pb Se Pb Se Pb Se Pb Se Ca Se Ca Se Ca Se Ca Se Ca Se Ca Se Ca Se", "substrate_atoms": 16, "positions_from_the_learned_potential_A": [[2.17, 2.17, 7.0], [4.34, 4.34, 6.98], [4.34, 4.34, 9.88], [2.17, 2.17, 9.89], [2.17, 2.17, 13.09], [0.0, 0.0, 13.09], [0.0, 0.0, 16.16], [2.17, 2.17, 16.16], [2.17, 2.17, 19.23], [0.0, 0.0, 19.23], [0.0, 0.0, 22.31], [2.17, 2.17, 22.31], [2.16, 2.17, 25.39], [4.34, 4.34, 25.35], [4.34, 4.34, 28.46], [2.17, 2.16, 28.5], [2.18, 2.16, 48.91], [0.0, 4.34, 49.02], [0.01, 4.34, 46.09], [2.17, 2.16, 46.05], [2.18, 2.16, 43.15], [0.0, 4.34, 43.15], [0.0, 4.34, 40.22], [2.18, 2.16, 40.22], [2.18, 2.16, 37.3], [0.0, 4.34, 37.3], [0.0, 4.34, 34.4], [2.18, 2.16, 34.37], [2.18, 2.16, 31.45], [0.0, 4.33, 31.47]], "relaxed_positions_A": [[2.17, 2.17, 7.0], [4.34, 4.34, 6.98], [4.34, 4.34, 9.88], [2.17, 2.17, 9.89], [2.17, 2.17, 13.09], [0.0, 0.0, 13.09], [0.0, 0.0, 16.16], [2.17, 2.17, 16.16], [2.17, 2.17, 19.23], [0.0, 0.0, 19.23], [0.0, 0.0, 22.31], [2.17, 2.17, 22.31], [2.17, 2.17, 25.36], [4.34, 4.34, 25.36], [4.34, 4.34, 28.43], [2.17, 2.16, 28.5], [2.18, 2.16, 48.91], [0.0, 4.34, 49.02], [0.01, 4.34, 46.1], [2.17, 2.16, 46.05], [2.18, 2.16, 43.15], [0.0, 4.34, 43.15], [0.0, 4.34, 40.23], [2.18, 2.16, 40.23], [2.18, 2.16, 37.3], [0.0, 4.34, 37.3], [0.0, 4.34, 34.38], [2.17, 2.16, 34.38], [2.17, 2.16, 31.44], [0.0, 4.34, 31.47]], "largest_force_eV_per_A": 0.066}, "notes_on_the_results": {"warnings": ["Spin–orbit coupling may close or invert PbSe's gap, so its edges may be out by a few tenths of an eV.", "In the slab of CaSe, the elements' potentials have shifted from the bulk's by amounts that differ by 0.29 eV, and their mean places its edges.", "The comparison with measurements had no search of the whole zone, and took every spin–orbit shift from r²SCAN, so it doesn't test how the edges of PbSe are found here."]}, "run_times": ["structure search with the learned potential PET-MAD and D3 (30 atoms): 89 s on 16 vCPUs (AMD EPYC).", "r²SCAN+rVV10 potentials and edges of a bulk crystal in our DFT code, 2 runs (2 atoms): 4 to 9 s each on 16 vCPUs (AMD EPYC).", "HSE06 band edges of a bulk crystal in our DFT code, 2 runs (2 atoms): 5 to 6 s each on 16 vCPUs (AMD EPYC).", "r²SCAN+rVV10 relaxation of a slab in our DFT code, 3 runs (14 to 30 atoms): 13 to 42 s each on 16 vCPUs (AMD EPYC, Intel Xeon).", "r²SCAN+rVV10 single point of a slab in our DFT code, 3 runs (14 to 30 atoms): 12 to 37 s each on 16 vCPUs (AMD EPYC, Intel Xeon).", "HSE06 band edges of PbSe, at listed points and over the zone, in our DFT code (2 atoms): 9 s on 16 vCPUs (Intel Xeon).", "HSE06 band edges of PbSe over the zone, without and with spin–orbit coupling, each started from r²SCAN, in our DFT code (2 atoms): 41 s on 16 vCPUs (Intel Xeon).", "HSE06 band edges of CaSe, at listed points and over the zone, in our DFT code (2 atoms): 10 s on 16 vCPUs (Intel Xeon)."]}